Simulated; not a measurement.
{"what": "One Ar atom of 35 eV hits a rearranged form of amorphous Al₂O₃ with F, along the normal, as an ion from a plasma would", "aimed_at": "a point 0.1 Å from the highest atom, which is F", "series": "Other records change one of the energy, the projectile, the angle, the aim and the surface.", "method": "Born–Oppenheimer dynamics on r²SCAN forces from plane-wave PAW DFT in VASP, at a cutoff of 400 eV, with the PAW files Al_GW, O_GW_new, H_GW, F_GW_new and Ar_GW, the Γ point, Gaussian smearing of 0.08 eV and no dipole correction. Our script moved the atoms by velocity Verlet, with a varying time step. The slab was relaxed in r²SCAN, to forces of 0.04 eV/Å, and starts at rest, with no thermal or zero-point motion. The Ar arrives as a neutral atom with 35 eV far from the surface, and stands for an ion that has been neutralised on its way in. The atoms at the slab's back are on weak springs, with friction and a mass of at least 16 daltons, so that they take up the shock as a deep solid would. Atoms over 6.0 Å to the side of the first contact have a weaker friction, which takes up what would have spread sideways, unless the projectile has touched them or they're off their sites. Spin-polarised states are tried as atoms come loose. They're also tried every 70 steps while a bond is broken. From 237 fs on, up to 32 more trials come every four steps while a recoil of B, C, N, O, S, Se, Mo or W that has been torn from its bonds has no moment, or has come back with a high spin (when a lower one is tried), and up to 20 of them every ten steps while a bond is broken and there's no spin. A torn recoil counts as loose. If a trial's state is lower, and the atom or group that gains the moment is loose, that gets the difference back as motion, having been pulled back by too high a state. Otherwise the difference is lost. Whatever comes clear of the slab is taken out of the cell, and its energy is corrected for the rest of its way by calculating it and the slab apart. The run ends 60 fs after the last atom had 1 eV or was on its way out, or at a limit of time or steps. It goes on for up to 510 fs after the hardest collision while a halogen, or a projectile heavier than He, is driven in and most of the energy is potential, since it may then rebound. If a bond has changed, an atom other than H is over 2 Å from its place, or the slab has gained or lost an atom, it's then relaxed with its back held, which is a sudden quench.", "surface": "The slab was cut from a glass that the learned potential PET-MAD-S 1.6 quenched from the melt, and that r²SCAN+rVV10 relaxed to zero stress. Its lower part is held, and carries three split water molecules. That potential placed the water, and annealed the slab, and r²SCAN+rVV10 then chose among several forms. The top's F atoms took the places of the hydroxyls from four split water molecules. This is one patch of 1.1 nm² of one glass, whose sites differ from each other and from other patches'. All that, and any count in its name, describes the surface as it was first made. A further search with nothing added, on learned potentials and then in DFT, found a rearranged form, which is the start here. Its energy against the first, in eV a cell, is -1.16 in r²SCAN+rVV10, -1.45 in RPBE and -1.20 in rev-vdW-DF2. Back bonds broken: 5 Al–O and 3 Al–F. New ones: 3 Al–F and 3 Al–O. Some F has gone into the slab, down to 3.6 Å under its top cation. A real surface needn't have this form. For this impact it was repeated sideways, to 2 times the area. The cell is Al₇₂O₁₀₆F₁₆H₁₂, over 222 Å², and 11.4 Å thick. Here only 60 atoms count as its back, and the rest are free.", "known_errors": "This is one trajectory, and no yield or mean. The first collision changes smoothly with the aim and the energy, but what leaves and what damage stays can change wholly with a shift of a few tenths of an Å, as a real surface's vibrations would bring. The surface is undamaged, where one under a plasma is soon disordered. The electrons stay in their ground state, so an ion's neutralisation energy and any heating of the electrons are left out. Along the part of its path that lies no more than 1 Å outside the slab, Lindhard and Scharff's formula puts the projectile's loss to them at 0.5 eV (2% of its energy), which is only a rough guide for so slow an atom, and ignores the slab's gap, which should lessen it. The usual cells' sizes and frictions were tested with the learned potential NEP89 and a ZBL repulsion, on 780 impacts of Ar at 25 to 75 eV on 13 surfaces, against cells of about 800 to 1,500 atoms, which for the amorphous ones were wider but no deeper. The projectile's fate was the same in 97%, and the energy that it kept differed by a mean 0.4% of the impact's. Where either cell lost an atom off its top, both lost as many in about 70%. The counts of broken bonds differed by 28% of their mean. This sort of impact hasn't been checked against measurements.", "depths": "Depths count down from the host's top, which is the highest atom of its own elements in the slab at rest, outside any loose molecule, and are negative above that. Bonds are judged by distance.", "first_atoms_near_the_line_of_flight_in_r²SCAN": [{"atom": "F", "depth_Å": -1.32, "off_the_line_by_Å": 0.07, "bonded_to": "1 Al", "its_shortest_bond_Å": 1.64, "Bader_charge_e": -0.85}, {"atom": "Al", "depth_Å": 0.03, "off_the_line_by_Å": 0.98, "bonded_to": "3 O and 1 F", "its_shortest_bond_Å": 1.64, "Bader_charge_e": 2.48}, {"atom": "O", "depth_Å": 0.72, "off_the_line_by_Å": 1.9, "bonded_to": "3 Al", "its_shortest_bond_Å": 1.74, "Bader_charge_e": -1.63}, {"atom": "O", "depth_Å": 1.09, "off_the_line_by_Å": 1.57, "bonded_to": "3 Al", "its_shortest_bond_Å": 1.83, "Bader_charge_e": -1.65}], "outcome_in_r²SCAN": "The Ar is reflected, and keeps 1.22 eV (3.5% of its energy). Nothing else leaves within 334 fs. Once relaxed, atoms of the slab that have moved by over 1 Å: 1 Al and 1 F (the deepest began level with the host's top). The furthest move is 3.19 Å. Bonds between its remaining atoms that are broken: 2 Al–F. New ones: 2 Al–F and 1 Al–O (1.76 to 1.97 Å).", "the_trajectory_in_r²SCAN": {"fs": 334, "steps": 164, "the_projectile's_greatest_depth_Å": 0.05, "its_closest_approaches_Å": {"Al": 2.57, "F": 1.43, "O": 2.44}, "what_came_clear": [{"what": "Ar", "through": "the top", "clear_after_fs": 274, "kinetic_energy_far_away_eV": 1.22, "degrees_from_the_normal": 6, "turned_by_degrees": 174, "cost_of_the_rest_of_its_way_when_taken_out_eV": 0.02}], "greatest_kinetic_energy_of_one_of_the_slab's_atoms_eV": {"Al": {"in_the_trajectory": 4.85, "from_a_head-on_collision_of_two_free_atoms": 33.69}, "O": {"in_the_trajectory": 2.31, "from_a_head-on_collision_of_two_free_atoms": 28.59}, "F": {"in_the_trajectory": 22.69, "from_a_head-on_collision_of_two_free_atoms": 30.58}}, "where_the_energy_is_at_the_end_eV": {"the_motion_of_all_that_left": 1.22, "the_motion_of_all_that_stayed": 9.86, "potential_energy": 11.74, "taken_up_by_friction": 12.75, "lost_by_the_total's_error": -0.56}, "some_steps": {"columns": ["fs", "the projectile's depth, Å", "its kinetic energy, eV", "its nearest atom, Å", "the slab's kinetic energy, eV", "the potential energy, eV"], "rows": [[1.0, -4.54, 35.01, "F 3.22", 0.0, -0.01], [6.0, -3.89, 34.85, "F 2.57", 0.0, 0.14], [11.0, -3.25, 32.79, "F 1.94", 0.06, 2.11], [17.2, -2.55, 17.25, "F 1.44", 4.89, 12.89], [18.3, -2.45, 13.59, "F 1.43", 7.55, 13.89], [30.9, -1.9, 1.92, "F 2.50", 25.17, 7.88], [51.5, -1.3, 1.7, "O 2.75", 21.27, 11.97], [75.9, -0.69, 0.96, "O 2.51", 13.3, 20.15], [149.3, -0.12, 0.79, "F 2.25", 10.68, 19.34], [175.1, -0.72, 1.28, "O 3.25", 11.97, 16.44], [199.8, -1.33, 1.27, "F 3.53", 11.69, 15.53], [251.7, -2.6, 1.25, "F 3.18", 12.25, 12.67], [291.7, null, null, null, 9.49, 13.85], [333.7, null, null, null, 9.85, 11.74]]}}, "the_hardest_collision": {"about": "The step with the greatest force on the projectile, before anything had left. Its potential energy counts from the slab at rest and the projectile far away, and is a single point in each method on r²SCAN's structures.", "fs": 18.3, "depth_Å": -2.45, "nearest_atom": "F", "distance_Å": 1.43, "r²SCAN_force_eV_per_Å": 38.3, "the_projectile's_kinetic_energy_eV": 13.59, "potential_energy_eV": {"r²SCAN": 13.88, "r²SCAN+rVV10": 13.79, "PBEsol": 13.19, "RPBE": 14.1}, "the_methods'_spread": "0.91 eV, which is 3% of the impact's energy", "potential_energy_in_tests_eV": {"r²SCAN with a cutoff of 600 eV": 13.78}}, "afterwards": {"about": "The slab was relaxed in r²SCAN to forces of 0.07 eV/Å, which can leave a few tenths of an eV of strain. The lasting energy is that of this slab, and of each atom or group that was taken out, relaxed and at rest, over the untouched slab's and the free projectile's. The other methods' are single points on r²SCAN's structures.", "lasting_energy_eV (negative is downhill)": {"r²SCAN": 1.62, "r²SCAN+rVV10": 1.58, "PBEsol": 1.45, "RPBE": 1.66}, "methods_on_its_sign": "they agree", "starting_places_with_no_like_atom_within_1_Å": "1 Al and 1 F", "the_furthest_moves_of_over_1_Å": ["F from -0.04 -0.06 1.32 to 2.56 -0.20 -0.52", "Al from -0.97 -0.06 -0.03 to -1.36 -0.02 -1.05"]}, "starting_structure": {"about": "36 atoms at and beneath the first contact, relaxed in r²SCAN. All places are in Cartesian Å, with x and y from the aim, and z from the host's top. The line of flight crosses x = y = 0 at z = 1.35.", "cell": [[10.29, 10.699, 0.0], [-10.437, 10.699, 0.0], [0.0, 0.0, 25.4]], "r²SCAN_gap_on_these_k-points_eV": 4.71, "atoms": ["F -0.04 -0.06 1.32", "F -4.85 0.45 1.28", "F -1.51 -3.38 0.71", "O -2.63 -0.76 0.00", "Al -0.97 -0.06 -0.03", "Al -4.09 0.25 -0.18", "F -1.02 4.07 -0.18", "Al -2.00 -2.39 -0.52", "O -1.12 1.53 -0.72", "O -3.79 1.91 -0.84", "Al -2.26 2.93 -0.97", "O -0.50 -1.49 -1.09", "O -5.02 -0.86 -1.27", "O 5.34 -0.86 -1.27", "O -3.35 -3.33 -1.28", "O 3.79 1.45 -1.32", "O 1.06 2.91 -1.50", "Al 0.06 4.42 -1.61", "Al 2.78 2.77 -1.72", "F 0.95 0.39 -1.94", "O -1.04 -4.73 -2.01", "Al 4.02 -0.05 -2.14", "Al 0.93 -1.41 -2.23", "Al -0.16 1.75 -2.27", "O 1.38 -3.13 -2.45", "O 2.78 -1.21 -2.54", "O -1.26 3.28 -2.53", "F -1.64 0.59 -2.94", "Al 0.18 -4.15 -3.15", "Al 3.09 -2.90 -3.32", "O 2.91 3.03 -3.49", "O -2.67 -2.12 -3.55", "O 0.01 -1.26 -3.78", "Al -1.69 -0.82 -3.98", "O 0.22 1.99 -4.11", "Al -1.02 3.30 -4.34"]}, "run_times": ["r²SCAN relaxation in VASP (206 atoms): 4,001 s on 32 vCPUs (AMD EPYC).", "single points of a free atom or molecule in VASP, in several spin states (r²SCAN), 2 runs (1 atoms): 32 to 34 s each on 16 vCPUs (AMD EPYC, Intel Xeon).", "a leg of a r²SCAN trajectory in VASP, 6 runs (207 atoms): 1,042 to 8,061 s each on 32 vCPUs (AMD EPYC, Intel Xeon).", "r²SCAN relaxation in VASP, after an impact (206 atoms): 4,140 s on 32 vCPUs (AMD EPYC).", "single points in VASP (r²SCAN, r²SCAN+rVV10, PBEsol, RPBE), 3 runs (206 to 207 atoms): 693 to 1,303 s each on 32 vCPUs (AMD EPYC, Intel Xeon).", "single points of a free atom or molecule in VASP, in several spin states (r²SCAN, r²SCAN+rVV10, PBEsol, RPBE) (1 atoms): 54 s on 16 vCPUs (AMD EPYC).", "r²SCAN single point in VASP, with Bader's charges by critic2 (206 atoms): 301 s on 32 vCPUs (AMD EPYC).", "single point in VASP (r²SCAN), 2 runs (206 to 207 atoms): 425 to 438 s each on 32 vCPUs (AMD EPYC)."]}